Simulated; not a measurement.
{"formula": "Fr2Li2SiO4", "space_group": "P-1", "property": "band gap", "method": {"name": "HSE06, without phonons or spin–orbit coupling, but for the values that name the coupling", "program": "dft", "known_error": "In our tests on crystals other than halides to which it gave 4 to 6 eV, HSE06 missed 14 measured band gaps by 0.4 eV on average, nearly always too narrow, and 28 edges of absorption by as much, either way."}, "notes": ["The change that spin–orbit coupling makes to the gap is from HSE06 made self-consistent with it.", "Coordinates of k are in the reciprocal axes of the conventional cell.", "The remaining notes are on the crystal's structure and ground state.", "Nearly all the compounds of Fr from which the hull is built are copies of like elements' compounds, so a missing competing phase is likelier than usual."], "values": {"band_gap_eV": 4.67, "gap_type": "indirect", "valence_top_at": "zone-boundary point k = (0, 0.5, 0.5)", "conduction_bottom_at": "Γ", "least_direct_gap_eV": 4.81, "least_direct_gap_at": "Γ", "band_gap_with_spin_orbit_eV": 4.66, "least_direct_gap_with_spin_orbit_eV": 4.79}, "structure": {"cell": {"a": 5.597, "b": 5.826, "c": 9.632, "alpha": 83.44, "beta": 77.12, "gamma": 87.32}, "sites": [["Fr", "2i", 0.014, 0.1548, 0.2932], ["Fr", "2i", 0.2804, 0.7357, 0.02], ["Li", "2i", 0.1983, 0.5885, 0.4231], ["Li", "2i", 0.4362, 0.1884, 0.4405], ["Si", "2i", 0.3627, 0.3144, 0.6952], ["O", "2i", 0.152, 0.358, 0.5959], ["O", "2i", 0.2447, 0.2012, 0.8565], ["O", "2i", 0.4244, 0.8582, 0.3941], ["O", "2i", 0.4929, 0.4474, 0.301]], "relaxed_in": "r²SCAN", "starting_structure": "a guess, made by putting other elements into another crystal's structure, with its cell estimated from like compounds, by learned potentials and a fit to DFT's volumes"}, "ground_state": {"method": "r²SCAN", "program": "dft", "energy_above_hull_meV_per_atom": 0, "band_gap_eV": 3.86, "band_gap_with_spin_orbit_eV": 3.87, "magnetic_order": "none"}, "run_times": {"this_property": ["HSE06 single point with band energies, 2 runs (18 atoms): 18 s (18 k-points, bands at 1 k-point) and 25 s (24 k-points, bands at 4 k-points) on 16 vCPUs (Intel Xeon).", "HSE06+SOC single point with band energies (18 atoms, 18 k-points, bands at 1 k-point): 14 min on 32 vCPUs (Intel Xeon).", "Together these used 7.5 vCPU-hours."]}}